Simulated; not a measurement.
{"series": "Thermal ALD from Ir(CH2CHCH2)(CO)3 and HCOOH", "what_changes": "the film or its face", "about": "These values are gathered from the members' own records, and the series may have further members that aren't given here. A pair of members is compared in the methods that have both. The methods disagree on it if two put it in opposite orders, each by more than any stated margin, and it's otherwise too close to tell if one is within that margin. Signs are counted likewise. A percentage is null where the mean size is within the margin. Agreement between methods doesn't show that they're right.", "quantities": [{"quantity": "the lowest temperature at which the precursor by itself goes on depositing its metal, or a carbide, nitride, oxide or phosphide of it, in K", "methods_and_checks": ["Our own mean-field simulations of thermal ALD on one face of the film, every 25 °C from 50 to 650 °C, with rate constants from plane-wave DFT: rev-vdW-DF2's structures and vibrations, and each functional's single points. Doses are 10 Pa of the precursor for 2 s and 100 Pa of each co-reactant for 10 s. optB88-vdW is close kin to rev-vdW-DF2, and RPBE has no dispersion, which can give a molecule a false barrier to landing. The model has only the film's own surface and buries free carbon only where a quantity says so, so it can miss the decomposition that ends a real window. It assumes that by-products never return, so that an uphill cycle can run, that a dose of Si or B limits itself, and that just one layer of a compound film can react in a cycle, and mixes freely. It also assumes that H and a co-reactant's own species don't crowd the precursor's, though in DFT's layers they do. Many windows rest on that, so a note gives rev-vdW-DF2's value with shared crowding where it differs. Each cycle has its own list of steps, whose choice can change a carbon-bearing precursor's growth hundreds of times, and decide whether there is any. A full layer can jam, since a step's products need their whole size in it, which can give a false lack of growth. Growth can be very sensitive to those sizes: making one residue 7% smaller cut one cycle's a hundredfold, and giving fragments that differ only in H their own sizes, in place of one, moved some onsets by over 200 K, in several functionals alike. Growth counts as the film's where it's near its composition, the precursor doesn't go on depositing with its residues, and no one foreign solid stays favoured, with over one atom a nm² of its foreign elements on the face, through all the doses (in unlimited growth, the precursor's) of the last cycle, or of most of the last ones where they swing. One usually is after some dose, so a real film may be impure. Growth doesn't count as self-limited where a longer dose of the precursor, or of a co-reactant with Al or Zn, was found to raise the deposit steeply, to several layers. All four functionals put every checked deposition from a halide, a carbonyl or RuO4 too far uphill, by about half of its enthalpy's mean size, so a lack of growth, or etching, may be false even where they agree. This model missed our pass mark against published processes (70% of each outcome right, and temperatures within 50 K, better than guessing their median and 75% in order). So did an earlier version, whose cases guided its changes. It ran at its own doses, on flat faces, and is fitted to no case, but wasn't built blind to any. Growth counted, self-limited or not, at any temperature that the paper tried, unless one foreign solid stayed favoured. The figures are rev-vdW-DF2's. Its new cases are too few for a pass. Of 6 processes that grew the metal, it grew it in 3, but all of those are just old cases with one more dose. In 6 that grew an oxide or a nitride, it grew no metal, but nothing else either. For 7 precursors, its temperatures of decomposition were a mean 219 K from the published ones (42% of the absolute temperature; +162 K with its sign), or 120 K (23%; +40 K) if their carbon can become graphite, against 85 K for guessing their median. Many of the published ones are only upper bounds, and one is disputed. On the old cases, which are no test of the changes, it grew the metal in 19 of the 24 that did (RPBE in 4, and rev-vdW-DF2 in 2 if every adsorbate crowds every other), and wrongly in 3 of the 11 that didn't. It was off by 78 K (16%; +58 K) in 18 lowest reported temperatures of growth, against 47 K for guessing, and by 267 K (50%; +255 K) in 8 of decomposition, or 126 K (24%; +37 K) with graphite, against 86 K. Temperatures outside 50 to 650 °C count as those ends, and without graphite 9 of the 15 precursors didn't decompose below 650 °C. Most of the processes that grew the metal burn the ligands of Ru, Rh or Ir, and none confirms the model's growth from a chloride, or of a silicide or an aluminide. The model also missed our pass mark on published processes for Co, Cu, Ni, Pt, W and four nitrides, with no silicide or aluminide among them. They were listed beforehand, but the model was then changed after runs on closely related cycles, and a few weren't calculated. In rev-vdW-DF2 it grew the metal in 13 of 15 that did (7 if every adsorbate crowds every other, and 4 in RPBE), though two of those were only a Cu precursor's own decomposition. The count stayed at 13 until more of nitrogen's steps were added, which made it 14, but that came after these results had been seen, so the gain is no test. It grew the metal in just 2 of 12 more that had been set aside as poorer tests. It grew a conducting nitride in 2 of 10 that did, and only from 450 °C. Of 28 that gave an oxide, another nitride or nothing, it wrongly grew the conductor in 11 (4 with that crowding), and nothing in 14. With O₂ or O₃ as the only co-reactant, all 12 processes of Co, Cu, Ni and W really gave oxides, but it gave the metal in 7. It was off by a mean 122 K (23% of the absolute temperature; +89 K with its sign) in 11 lowest reported temperatures of growth, most of all on the nitrides, against 79 K for guessing their median. In 11 temperatures of decomposition, many only bounds and none on Cu or Ni, it was off by 264 K (51%; +264 K), or 135 K (26%; +84 K) with graphite, against 66 K. Those figures count as 650 °C the 2 that didn't grow below that, and the 7 that didn't decompose (1 with graphite)."], "members": [{"member": "Ir(100)", "note": "No temperature can be given in RPBE. As the precursor lands, a ligand already lets go of much of its hold on the metal, so its binding includes that, and its first barriers aren't those of the whole molecule. Whether a search finds such a form is partly chance, and can make similar precursors' binding differ by over 2 eV. The precursor's carbon has no sink in the model's main runs, so any that stays shuts the face, and limits the growth by assumption. A lack of deposition by the precursor alone, or a window's upper end, is therefore no sign that it's stable. In the other limit, if its carbon can also become graphite with no barrier, which may be too easy, the precursor alone first goes on depositing at 175 °C in rev-vdW-DF2. Only bare C atoms and chains become graphite, so any other fragments can jam the face, and delay that by over 100 K.", "rev-vdW-DF2": 523.0, "r²SCAN+rVV10": 548.0, "optB88-vdW": 473.0}, {"member": "Ir(111)", "note": "With shared crowding, 373 K. The precursor's carbon has no sink in the model's main runs, so any that stays shuts the face, and limits the growth by assumption. A lack of deposition by the precursor alone, or a window's upper end, is therefore no sign that it's stable. In the other limit, if its carbon can also become graphite with no barrier, which may be too easy, the precursor alone first goes on depositing at 75 °C in rev-vdW-DF2. Only bare C atoms and chains become graphite, so any other fragments can jam the face, and delay that by over 100 K.", "rev-vdW-DF2": 348.0, "r²SCAN+rVV10": 373.0, "optB88-vdW": 348.0, "RPBE": 473.0}, {"member": "Ir(211)", "note": "Perhaps lower in rev-vdW-DF2 and optB88-vdW. With shared crowding, 348 K. In the model all sites are alike, and each fragment and top has the best place that was found, so on this face every site can act as the step's edge, and the terraces have no paths of their own. As the precursor lands, a ligand already lets go of much of its hold on the metal, so its binding includes that, and its first barriers aren't those of the whole molecule. Whether a search finds such a form is partly chance, and can make similar precursors' binding differ by over 2 eV. The precursor's carbon has no sink in the model's main runs, so any that stays shuts the face, and limits the growth by assumption. A lack of deposition by the precursor alone, or a window's upper end, is therefore no sign that it's stable. In the other limit, if its carbon can also become graphite with no barrier, which may be too easy, the precursor alone first goes on depositing at 50 °C in rev-vdW-DF2. Only bare C atoms and chains become graphite, so any other fragments can jam the face, and delay that by over 100 K.", "r²SCAN+rVV10": 348.0, "RPBE": 498.0}]}, {"quantity": "the lowest temperature at which one dose of the precursor by itself leaves a C atom a nm² in broken ligands, in K", "methods_and_checks": ["Our own mean-field simulations of thermal ALD on one face of the film, every 25 °C from 50 to 650 °C, with rate constants from plane-wave DFT: rev-vdW-DF2's structures and vibrations, and each functional's single points. Doses are 10 Pa of the precursor for 2 s and 100 Pa of each co-reactant for 10 s. optB88-vdW is close kin to rev-vdW-DF2, and RPBE has no dispersion, which can give a molecule a false barrier to landing. The model has only the film's own surface and buries free carbon only where a quantity says so, so it can miss the decomposition that ends a real window. It assumes that by-products never return, so that an uphill cycle can run, that a dose of Si or B limits itself, and that just one layer of a compound film can react in a cycle, and mixes freely. It also assumes that H and a co-reactant's own species don't crowd the precursor's, though in DFT's layers they do. Many windows rest on that, so a note gives rev-vdW-DF2's value with shared crowding where it differs. Each cycle has its own list of steps, whose choice can change a carbon-bearing precursor's growth hundreds of times, and decide whether there is any. A full layer can jam, since a step's products need their whole size in it, which can give a false lack of growth. Growth can be very sensitive to those sizes: making one residue 7% smaller cut one cycle's a hundredfold, and giving fragments that differ only in H their own sizes, in place of one, moved some onsets by over 200 K, in several functionals alike. Growth counts as the film's where it's near its composition, the precursor doesn't go on depositing with its residues, and no one foreign solid stays favoured, with over one atom a nm² of its foreign elements on the face, through all the doses (in unlimited growth, the precursor's) of the last cycle, or of most of the last ones where they swing. One usually is after some dose, so a real film may be impure. Growth doesn't count as self-limited where a longer dose of the precursor, or of a co-reactant with Al or Zn, was found to raise the deposit steeply, to several layers. All four functionals put every checked deposition from a halide, a carbonyl or RuO4 too far uphill, by about half of its enthalpy's mean size, so a lack of growth, or etching, may be false even where they agree. This model missed our pass mark against published processes (70% of each outcome right, and temperatures within 50 K, better than guessing their median and 75% in order). So did an earlier version, whose cases guided its changes. It ran at its own doses, on flat faces, and is fitted to no case, but wasn't built blind to any. Growth counted, self-limited or not, at any temperature that the paper tried, unless one foreign solid stayed favoured. The figures are rev-vdW-DF2's. Its new cases are too few for a pass. Of 6 processes that grew the metal, it grew it in 3, but all of those are just old cases with one more dose. In 6 that grew an oxide or a nitride, it grew no metal, but nothing else either. For 7 precursors, its temperatures of decomposition were a mean 219 K from the published ones (42% of the absolute temperature; +162 K with its sign), or 120 K (23%; +40 K) if their carbon can become graphite, against 85 K for guessing their median. Many of the published ones are only upper bounds, and one is disputed. On the old cases, which are no test of the changes, it grew the metal in 19 of the 24 that did (RPBE in 4, and rev-vdW-DF2 in 2 if every adsorbate crowds every other), and wrongly in 3 of the 11 that didn't. It was off by 78 K (16%; +58 K) in 18 lowest reported temperatures of growth, against 47 K for guessing, and by 267 K (50%; +255 K) in 8 of decomposition, or 126 K (24%; +37 K) with graphite, against 86 K. Temperatures outside 50 to 650 °C count as those ends, and without graphite 9 of the 15 precursors didn't decompose below 650 °C. Most of the processes that grew the metal burn the ligands of Ru, Rh or Ir, and none confirms the model's growth from a chloride, or of a silicide or an aluminide. The model also missed our pass mark on published processes for Co, Cu, Ni, Pt, W and four nitrides, with no silicide or aluminide among them. They were listed beforehand, but the model was then changed after runs on closely related cycles, and a few weren't calculated. In rev-vdW-DF2 it grew the metal in 13 of 15 that did (7 if every adsorbate crowds every other, and 4 in RPBE), though two of those were only a Cu precursor's own decomposition. The count stayed at 13 until more of nitrogen's steps were added, which made it 14, but that came after these results had been seen, so the gain is no test. It grew the metal in just 2 of 12 more that had been set aside as poorer tests. It grew a conducting nitride in 2 of 10 that did, and only from 450 °C. Of 28 that gave an oxide, another nitride or nothing, it wrongly grew the conductor in 11 (4 with that crowding), and nothing in 14. With O₂ or O₃ as the only co-reactant, all 12 processes of Co, Cu, Ni and W really gave oxides, but it gave the metal in 7. It was off by a mean 122 K (23% of the absolute temperature; +89 K with its sign) in 11 lowest reported temperatures of growth, most of all on the nitrides, against 79 K for guessing their median. In 11 temperatures of decomposition, many only bounds and none on Cu or Ni, it was off by 264 K (51%; +264 K), or 135 K (26%; +84 K) with graphite, against 66 K. Those figures count as 650 °C the 2 that didn't grow below that, and the 7 that didn't decompose (1 with graphite)."], "members": [{"member": "Ir(100)", "note": "Perhaps lower in rev-vdW-DF2, r²SCAN+rVV10, optB88-vdW and RPBE. As the precursor lands, a ligand already lets go of much of its hold on the metal, so its binding includes that, and its first barriers aren't those of the whole molecule. Whether a search finds such a form is partly chance, and can make similar precursors' binding differ by over 2 eV. The precursor's carbon has no sink in the model's main runs, so any that stays shuts the face, and limits the growth by assumption. A lack of deposition by the precursor alone, or a window's upper end, is therefore no sign that it's stable. In the other limit, if its carbon can also become graphite with no barrier, which may be too easy, the precursor alone first goes on depositing at 175 °C in rev-vdW-DF2. Only bare C atoms and chains become graphite, so any other fragments can jam the face, and delay that by over 100 K."}, {"member": "Ir(111)", "note": "Perhaps lower in rev-vdW-DF2, r²SCAN+rVV10 and optB88-vdW. With shared crowding, 398 K. The precursor's carbon has no sink in the model's main runs, so any that stays shuts the face, and limits the growth by assumption. A lack of deposition by the precursor alone, or a window's upper end, is therefore no sign that it's stable. In the other limit, if its carbon can also become graphite with no barrier, which may be too easy, the precursor alone first goes on depositing at 75 °C in rev-vdW-DF2. Only bare C atoms and chains become graphite, so any other fragments can jam the face, and delay that by over 100 K.", "RPBE": 498.0}, {"member": "Ir(211)", "note": "Perhaps lower in RPBE. In the model all sites are alike, and each fragment and top has the best place that was found, so on this face every site can act as the step's edge, and the terraces have no paths of their own. As the precursor lands, a ligand already lets go of much of its hold on the metal, so its binding includes that, and its first barriers aren't those of the whole molecule. Whether a search finds such a form is partly chance, and can make similar precursors' binding differ by over 2 eV. The precursor's carbon has no sink in the model's main runs, so any that stays shuts the face, and limits the growth by assumption. A lack of deposition by the precursor alone, or a window's upper end, is therefore no sign that it's stable. In the other limit, if its carbon can also become graphite with no barrier, which may be too easy, the precursor alone first goes on depositing at 50 °C in rev-vdW-DF2. Only bare C atoms and chains become graphite, so any other fragments can jam the face, and delay that by over 100 K.", "rev-vdW-DF2": 373.0, "r²SCAN+rVV10": 348.0, "optB88-vdW": 398.0}]}, {"quantity": "the lowest temperature at which the precursor by itself goes on depositing if its carbon can also become graphite with no barrier, in K", "methods_and_checks": ["Our own mean-field simulations of thermal ALD on one face of the film, every 25 °C from 50 to 650 °C, with rate constants from plane-wave DFT: rev-vdW-DF2's structures and vibrations, and each functional's single points. Doses are 10 Pa of the precursor for 2 s and 100 Pa of each co-reactant for 10 s. optB88-vdW is close kin to rev-vdW-DF2, and RPBE has no dispersion, which can give a molecule a false barrier to landing. The model has only the film's own surface and buries free carbon only where a quantity says so, so it can miss the decomposition that ends a real window. It assumes that by-products never return, so that an uphill cycle can run, that a dose of Si or B limits itself, and that just one layer of a compound film can react in a cycle, and mixes freely. It also assumes that H and a co-reactant's own species don't crowd the precursor's, though in DFT's layers they do. Many windows rest on that, so a note gives rev-vdW-DF2's value with shared crowding where it differs. Each cycle has its own list of steps, whose choice can change a carbon-bearing precursor's growth hundreds of times, and decide whether there is any. A full layer can jam, since a step's products need their whole size in it, which can give a false lack of growth. Growth can be very sensitive to those sizes: making one residue 7% smaller cut one cycle's a hundredfold, and giving fragments that differ only in H their own sizes, in place of one, moved some onsets by over 200 K, in several functionals alike. Growth counts as the film's where it's near its composition, the precursor doesn't go on depositing with its residues, and no one foreign solid stays favoured, with over one atom a nm² of its foreign elements on the face, through all the doses (in unlimited growth, the precursor's) of the last cycle, or of most of the last ones where they swing. One usually is after some dose, so a real film may be impure. Growth doesn't count as self-limited where a longer dose of the precursor, or of a co-reactant with Al or Zn, was found to raise the deposit steeply, to several layers. All four functionals put every checked deposition from a halide, a carbonyl or RuO4 too far uphill, by about half of its enthalpy's mean size, so a lack of growth, or etching, may be false even where they agree. This model missed our pass mark against published processes (70% of each outcome right, and temperatures within 50 K, better than guessing their median and 75% in order). So did an earlier version, whose cases guided its changes. It ran at its own doses, on flat faces, and is fitted to no case, but wasn't built blind to any. Growth counted, self-limited or not, at any temperature that the paper tried, unless one foreign solid stayed favoured. The figures are rev-vdW-DF2's. Its new cases are too few for a pass. Of 6 processes that grew the metal, it grew it in 3, but all of those are just old cases with one more dose. In 6 that grew an oxide or a nitride, it grew no metal, but nothing else either. For 7 precursors, its temperatures of decomposition were a mean 219 K from the published ones (42% of the absolute temperature; +162 K with its sign), or 120 K (23%; +40 K) if their carbon can become graphite, against 85 K for guessing their median. Many of the published ones are only upper bounds, and one is disputed. On the old cases, which are no test of the changes, it grew the metal in 19 of the 24 that did (RPBE in 4, and rev-vdW-DF2 in 2 if every adsorbate crowds every other), and wrongly in 3 of the 11 that didn't. It was off by 78 K (16%; +58 K) in 18 lowest reported temperatures of growth, against 47 K for guessing, and by 267 K (50%; +255 K) in 8 of decomposition, or 126 K (24%; +37 K) with graphite, against 86 K. Temperatures outside 50 to 650 °C count as those ends, and without graphite 9 of the 15 precursors didn't decompose below 650 °C. Most of the processes that grew the metal burn the ligands of Ru, Rh or Ir, and none confirms the model's growth from a chloride, or of a silicide or an aluminide. The model also missed our pass mark on published processes for Co, Cu, Ni, Pt, W and four nitrides, with no silicide or aluminide among them. They were listed beforehand, but the model was then changed after runs on closely related cycles, and a few weren't calculated. In rev-vdW-DF2 it grew the metal in 13 of 15 that did (7 if every adsorbate crowds every other, and 4 in RPBE), though two of those were only a Cu precursor's own decomposition. The count stayed at 13 until more of nitrogen's steps were added, which made it 14, but that came after these results had been seen, so the gain is no test. It grew the metal in just 2 of 12 more that had been set aside as poorer tests. It grew a conducting nitride in 2 of 10 that did, and only from 450 °C. Of 28 that gave an oxide, another nitride or nothing, it wrongly grew the conductor in 11 (4 with that crowding), and nothing in 14. With O₂ or O₃ as the only co-reactant, all 12 processes of Co, Cu, Ni and W really gave oxides, but it gave the metal in 7. It was off by a mean 122 K (23% of the absolute temperature; +89 K with its sign) in 11 lowest reported temperatures of growth, most of all on the nitrides, against 79 K for guessing their median. In 11 temperatures of decomposition, many only bounds and none on Cu or Ni, it was off by 264 K (51%; +264 K), or 135 K (26%; +84 K) with graphite, against 66 K. Those figures count as 650 °C the 2 that didn't grow below that, and the 7 that didn't decompose (1 with graphite)."], "members": [{"member": "Ir(100)", "note": "With shared crowding, 498 K. As the precursor lands, a ligand already lets go of much of its hold on the metal, so its binding includes that, and its first barriers aren't those of the whole molecule. Whether a search finds such a form is partly chance, and can make similar precursors' binding differ by over 2 eV. The precursor's carbon has no sink in the model's main runs, so any that stays shuts the face, and limits the growth by assumption. A lack of deposition by the precursor alone, or a window's upper end, is therefore no sign that it's stable. In the other limit, if its carbon can also become graphite with no barrier, which may be too easy, the precursor alone first goes on depositing at 175 °C in rev-vdW-DF2. Only bare C atoms and chains become graphite, so any other fragments can jam the face, and delay that by over 100 K.", "rev-vdW-DF2": 448.0, "r²SCAN+rVV10": 448.0, "optB88-vdW": 448.0, "RPBE": 423.0}, {"member": "Ir(111)", "note": "With shared crowding, 373 K. The precursor's carbon has no sink in the model's main runs, so any that stays shuts the face, and limits the growth by assumption. A lack of deposition by the precursor alone, or a window's upper end, is therefore no sign that it's stable. In the other limit, if its carbon can also become graphite with no barrier, which may be too easy, the precursor alone first goes on depositing at 75 °C in rev-vdW-DF2. Only bare C atoms and chains become graphite, so any other fragments can jam the face, and delay that by over 100 K.", "rev-vdW-DF2": 348.0, "r²SCAN+rVV10": 373.0, "optB88-vdW": 348.0, "RPBE": 473.0}, {"member": "Ir(211)", "note": "Perhaps lower in rev-vdW-DF2 and optB88-vdW. With shared crowding, 348 K. In the model all sites are alike, and each fragment and top has the best place that was found, so on this face every site can act as the step's edge, and the terraces have no paths of their own. As the precursor lands, a ligand already lets go of much of its hold on the metal, so its binding includes that, and its first barriers aren't those of the whole molecule. Whether a search finds such a form is partly chance, and can make similar precursors' binding differ by over 2 eV. The precursor's carbon has no sink in the model's main runs, so any that stays shuts the face, and limits the growth by assumption. A lack of deposition by the precursor alone, or a window's upper end, is therefore no sign that it's stable. In the other limit, if its carbon can also become graphite with no barrier, which may be too easy, the precursor alone first goes on depositing at 50 °C in rev-vdW-DF2. Only bare C atoms and chains become graphite, so any other fragments can jam the face, and delay that by over 100 K.", "r²SCAN+rVV10": 348.0, "RPBE": 498.0}]}, {"quantity": "the width of the film's window of self-limited growth up to 400 °C, in K (25 for each temperature in it)", "methods_and_checks": ["Our own mean-field simulations of thermal ALD on one face of the film, every 25 °C from 50 to 650 °C, with rate constants from plane-wave DFT: rev-vdW-DF2's structures and vibrations, and each functional's single points. Doses are 10 Pa of the precursor for 2 s and 100 Pa of each co-reactant for 10 s. optB88-vdW is close kin to rev-vdW-DF2, and RPBE has no dispersion, which can give a molecule a false barrier to landing. The model has only the film's own surface and buries free carbon only where a quantity says so, so it can miss the decomposition that ends a real window. It assumes that by-products never return, so that an uphill cycle can run, that a dose of Si or B limits itself, and that just one layer of a compound film can react in a cycle, and mixes freely. It also assumes that H and a co-reactant's own species don't crowd the precursor's, though in DFT's layers they do. Many windows rest on that, so a note gives rev-vdW-DF2's value with shared crowding where it differs. Each cycle has its own list of steps, whose choice can change a carbon-bearing precursor's growth hundreds of times, and decide whether there is any. A full layer can jam, since a step's products need their whole size in it, which can give a false lack of growth. Growth can be very sensitive to those sizes: making one residue 7% smaller cut one cycle's a hundredfold, and giving fragments that differ only in H their own sizes, in place of one, moved some onsets by over 200 K, in several functionals alike. Growth counts as the film's where it's near its composition, the precursor doesn't go on depositing with its residues, and no one foreign solid stays favoured, with over one atom a nm² of its foreign elements on the face, through all the doses (in unlimited growth, the precursor's) of the last cycle, or of most of the last ones where they swing. One usually is after some dose, so a real film may be impure. Growth doesn't count as self-limited where a longer dose of the precursor, or of a co-reactant with Al or Zn, was found to raise the deposit steeply, to several layers. All four functionals put every checked deposition from a halide, a carbonyl or RuO4 too far uphill, by about half of its enthalpy's mean size, so a lack of growth, or etching, may be false even where they agree. This model missed our pass mark against published processes (70% of each outcome right, and temperatures within 50 K, better than guessing their median and 75% in order). So did an earlier version, whose cases guided its changes. It ran at its own doses, on flat faces, and is fitted to no case, but wasn't built blind to any. Growth counted, self-limited or not, at any temperature that the paper tried, unless one foreign solid stayed favoured. The figures are rev-vdW-DF2's. Its new cases are too few for a pass. Of 6 processes that grew the metal, it grew it in 3, but all of those are just old cases with one more dose. In 6 that grew an oxide or a nitride, it grew no metal, but nothing else either. For 7 precursors, its temperatures of decomposition were a mean 219 K from the published ones (42% of the absolute temperature; +162 K with its sign), or 120 K (23%; +40 K) if their carbon can become graphite, against 85 K for guessing their median. Many of the published ones are only upper bounds, and one is disputed. On the old cases, which are no test of the changes, it grew the metal in 19 of the 24 that did (RPBE in 4, and rev-vdW-DF2 in 2 if every adsorbate crowds every other), and wrongly in 3 of the 11 that didn't. It was off by 78 K (16%; +58 K) in 18 lowest reported temperatures of growth, against 47 K for guessing, and by 267 K (50%; +255 K) in 8 of decomposition, or 126 K (24%; +37 K) with graphite, against 86 K. Temperatures outside 50 to 650 °C count as those ends, and without graphite 9 of the 15 precursors didn't decompose below 650 °C. Most of the processes that grew the metal burn the ligands of Ru, Rh or Ir, and none confirms the model's growth from a chloride, or of a silicide or an aluminide. The model also missed our pass mark on published processes for Co, Cu, Ni, Pt, W and four nitrides, with no silicide or aluminide among them. They were listed beforehand, but the model was then changed after runs on closely related cycles, and a few weren't calculated. In rev-vdW-DF2 it grew the metal in 13 of 15 that did (7 if every adsorbate crowds every other, and 4 in RPBE), though two of those were only a Cu precursor's own decomposition. The count stayed at 13 until more of nitrogen's steps were added, which made it 14, but that came after these results had been seen, so the gain is no test. It grew the metal in just 2 of 12 more that had been set aside as poorer tests. It grew a conducting nitride in 2 of 10 that did, and only from 450 °C. Of 28 that gave an oxide, another nitride or nothing, it wrongly grew the conductor in 11 (4 with that crowding), and nothing in 14. With O₂ or O₃ as the only co-reactant, all 12 processes of Co, Cu, Ni and W really gave oxides, but it gave the metal in 7. It was off by a mean 122 K (23% of the absolute temperature; +89 K with its sign) in 11 lowest reported temperatures of growth, most of all on the nitrides, against 79 K for guessing their median. In 11 temperatures of decomposition, many only bounds and none on Cu or Ni, it was off by 264 K (51%; +264 K), or 135 K (26%; +84 K) with graphite, against 66 K. Those figures count as 650 °C the 2 that didn't grow below that, and the 7 that didn't decompose (1 with graphite)."], "members": [{"member": "Ir(100)", "note": "As the precursor lands, a ligand already lets go of much of its hold on the metal, so its binding includes that, and its first barriers aren't those of the whole molecule. Whether a search finds such a form is partly chance, and can make similar precursors' binding differ by over 2 eV. The precursor's carbon has no sink in the model's main runs, so any that stays shuts the face, and limits the growth by assumption. A lack of deposition by the precursor alone, or a window's upper end, is therefore no sign that it's stable. In the other limit, if its carbon can also become graphite with no barrier, which may be too easy, the precursor alone first goes on depositing at 175 °C in rev-vdW-DF2. Only bare C atoms and chains become graphite, so any other fragments can jam the face, and delay that by over 100 K. At 525 °C in RPBE the cycles don't settle, but swing, and their mean is given. Such swings need the model's uniform layer, and may not be real.", "rev-vdW-DF2": 0.0, "r²SCAN+rVV10": 0.0, "optB88-vdW": 0.0, "RPBE": 0.0}, {"member": "Ir(111)", "note": "The precursor's carbon has no sink in the model's main runs, so any that stays shuts the face, and limits the growth by assumption. A lack of deposition by the precursor alone, or a window's upper end, is therefore no sign that it's stable. In the other limit, if its carbon can also become graphite with no barrier, which may be too easy, the precursor alone first goes on depositing at 75 °C in rev-vdW-DF2. Only bare C atoms and chains become graphite, so any other fragments can jam the face, and delay that by over 100 K. ", "rev-vdW-DF2": 0.0, "r²SCAN+rVV10": 0.0, "optB88-vdW": 0.0, "RPBE": 0.0}, {"member": "Ir(211)", "note": "In the model all sites are alike, and each fragment and top has the best place that was found, so on this face every site can act as the step's edge, and the terraces have no paths of their own. As the precursor lands, a ligand already lets go of much of its hold on the metal, so its binding includes that, and its first barriers aren't those of the whole molecule. Whether a search finds such a form is partly chance, and can make similar precursors' binding differ by over 2 eV. The precursor's carbon has no sink in the model's main runs, so any that stays shuts the face, and limits the growth by assumption. A lack of deposition by the precursor alone, or a window's upper end, is therefore no sign that it's stable. In the other limit, if its carbon can also become graphite with no barrier, which may be too easy, the precursor alone first goes on depositing at 50 °C in rev-vdW-DF2. Only bare C atoms and chains become graphite, so any other fragments can jam the face, and delay that by over 100 K. Growth counts as self-limited at 250 to 275 °C in rev-vdW-DF2; 125 and 250 to 275 °C in r²SCAN+rVV10; 250 to 275 °C in optB88-vdW; 625 to 650 °C in RPBE, though it's unlimited at a lower temperature. Only thresholds tell the two apart, so it may still rise in step with the dose. ", "rev-vdW-DF2": 0.0, "r²SCAN+rVV10": 0.0, "optB88-vdW": 0.0, "RPBE": 0.0}], "agreement": {"margin": 25.0, "all methods but RPBE": {"on_each_member's_sign": {"agree": 0, "disagree": 0, "too_close_to_tell": 3}, "on_each_pair's_order": {"agree": 0, "disagree": 0, "too_close_to_tell": 3}}, "all methods": {"on_each_member's_sign": {"agree": 0, "disagree": 0, "too_close_to_tell": 3}, "on_each_pair's_order": {"agree": 0, "disagree": 0, "too_close_to_tell": 3}}, "r²SCAN+rVV10 against rev-vdW-DF2": {"on_each_member's_sign": {"agree": 0, "disagree": 0, "too_close_to_tell": 3}, "on_each_pair's_order": {"agree": 0, "disagree": 0, "too_close_to_tell": 3}, "mean_difference": 0.0, "mean_absolute_difference_as_percent_of_the_mean_size": null, "mean_absolute_difference_in_changes_between_members_as_percent_of_their_mean_size": null}, "optB88-vdW against rev-vdW-DF2": {"on_each_member's_sign": {"agree": 0, "disagree": 0, "too_close_to_tell": 3}, "on_each_pair's_order": {"agree": 0, "disagree": 0, "too_close_to_tell": 3}, "mean_difference": 0.0, "mean_absolute_difference_as_percent_of_the_mean_size": null, "mean_absolute_difference_in_changes_between_members_as_percent_of_their_mean_size": null}, "RPBE against rev-vdW-DF2": {"on_each_member's_sign": {"agree": 0, "disagree": 0, "too_close_to_tell": 3}, "on_each_pair's_order": {"agree": 0, "disagree": 0, "too_close_to_tell": 3}, "mean_difference": 0.0, "mean_absolute_difference_as_percent_of_the_mean_size": null, "mean_absolute_difference_in_changes_between_members_as_percent_of_their_mean_size": null}}}]}